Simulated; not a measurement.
{"formula": "Al3AsTe3", "space_group": "Cm", "property": "infrared spectrum", "method": {"name": "r²SCAN+rVV10, from the harmonic vibrations at Γ and the Born charges, with the response to a field in r²SCAN", "program": "dft", "known_error": "In our tests of r²SCAN on 200 measured infrared and Raman lines of 41 crystals, half of the frequencies were within 1.6% and nine in ten within 7%, soft ones worst, but no intensity was compared with a measurement."}, "notes": ["By symmetry, the optical modes are 12A′ + 6A″, seen in both Raman and infrared spectra.", "Only a few kinds of bond are examined in naming a mode's motion, so it may also stretch others.", "The lines are at their harmonic, transverse frequencies. Stability away from Γ wasn't calculated. Intensities are areas, averaged over directions and for a mole of the formula as it's written. A relative one has the largest as 100. Brackets give the direction of the field that is absorbed. Only the main shares of the kinetic energy are given.", "The values leave out spin–orbit coupling.", "The remaining notes are on the crystal's structure and ground state.", "Without spin–orbit coupling, a narrow gap in r²SCAN+rVV10 of a compound of Sb, Te, Hg or Tl can be too wide as well as too narrow."], "caution": "Some of these results are doubtful; see the notes after them.", "structure": {"cell": {"a": 13.712, "b": 4.106, "c": 7.215, "beta": 99.01}, "sites": [["Al", "2a", 0, 0, 0], ["Al", "2a", 0.2459, 0, 0.7811], ["Al", "2a", 0.4973, 0, 0.5325], ["As", "2a", 0.4299, 0, 0.8302], ["Te", "2a", 0.1869, 0, 0.0964], ["Te", "2a", 0.6904, 0, 0.554], ["Te", "2a", 0.9228, 0, 0.3243]], "relaxed_in": "r²SCAN+rVV10", "starting_structure": "a guess, made by putting other elements into a known structure and scaling its cell"}, "values": {"infrared_active_lines": 18, "strongest_line_cm-1": 309, "its_intensity_km_per_mol": 445, "total_intensity_km_per_mol": 2163, "highest_polar_longitudinal_frequency_cm-1": 392, "lines": [{"frequency_cm-1": 39, "symmetry": "A″ (∥ b)", "relative_intensity": 1, "raman_active": true, "kinetic_energy": "Te 85%"}, {"frequency_cm-1": 55, "symmetry": "A′ (⊥ b)", "relative_intensity": 0, "raman_active": true, "kinetic_energy": "Te 75%"}, {"frequency_cm-1": 65, "symmetry": "A″ (∥ b)", "relative_intensity": 0, "raman_active": true, "kinetic_energy": "Te 81%, Al 15%"}, {"frequency_cm-1": 83, "symmetry": "A″ (∥ b)", "relative_intensity": 0, "raman_active": true, "kinetic_energy": "As 46%, Te 31%, Al 23%"}, {"frequency_cm-1": 87, "symmetry": "A′ (⊥ b)", "relative_intensity": 0, "raman_active": true, "kinetic_energy": "Te 81%"}, {"frequency_cm-1": 100, "symmetry": "A′ (⊥ b)", "relative_intensity": 0, "raman_active": true, "kinetic_energy": "Te 82%"}, {"frequency_cm-1": 126, "symmetry": "A′ (⊥ b)", "relative_intensity": 0, "raman_active": true, "kinetic_energy": "Te 93%"}, {"frequency_cm-1": 160, "symmetry": "A′ (⊥ b)", "relative_intensity": 1, "raman_active": true, "kinetic_energy": "As 50%, Te 45%"}, {"frequency_cm-1": 172, "symmetry": "A′ (⊥ b)", "relative_intensity": 4, "raman_active": true, "kinetic_energy": "As 49%, Te 44%"}, {"frequency_cm-1": 259, "symmetry": "A″ (∥ b)", "relative_intensity": 43, "raman_active": true, "kinetic_energy": "Al 84%, Te 16%", "motion": "stretches Al–Te"}, {"frequency_cm-1": 271, "symmetry": "A′ (⊥ b)", "relative_intensity": 72, "raman_active": true, "kinetic_energy": "Al 86%", "motion": "stretches Al–Te"}, {"frequency_cm-1": 271, "symmetry": "A″ (∥ b)", "relative_intensity": 22, "raman_active": true, "kinetic_energy": "Al 84%", "motion": "stretches Al–Te"}, {"frequency_cm-1": 309, "symmetry": "A″ (∥ b)", "relative_intensity": 100, "raman_active": true, "kinetic_energy": "Al 73%, As 26%", "motion": "stretches Al–As"}, {"frequency_cm-1": 315, "symmetry": "A′ (⊥ b)", "relative_intensity": 92, "raman_active": true, "kinetic_energy": "Al 80%, As 16%", "motion": "stretches Al–As"}, {"frequency_cm-1": 328, "symmetry": "A′ (⊥ b)", "relative_intensity": 4, "raman_active": true, "kinetic_energy": "Al 83%", "motion": "stretches Al–Te and Al–As"}, {"frequency_cm-1": 336, "symmetry": "A′ (⊥ b)", "relative_intensity": 28, "raman_active": true, "kinetic_energy": "Al 89%", "motion": "stretches Al–Te and Al–As"}, {"frequency_cm-1": 366, "symmetry": "A′ (⊥ b)", "relative_intensity": 75, "raman_active": true, "kinetic_energy": "Al 91%", "motion": "stretches Al–Te"}, {"frequency_cm-1": 382, "symmetry": "A′ (⊥ b)", "relative_intensity": 42, "raman_active": true, "kinetic_energy": "Al 91%", "motion": "stretches Al–Te"}]}, "ground_state": {"method": "r²SCAN+rVV10", "program": "dft", "energy_above_hull_meV_per_atom": 23, "magnetic_order": "none"}, "notes_on_the_results": {"notes": ["The second strongest line, at 315 cm⁻¹, is 92% as strong as the strongest, so a small error could make them change places.", "The Born charges, as means over directions and each element's atoms, are 2.31 for Al, −2.14 for As and −1.60 for Te. A line's dipole needn't follow from the mean Born charges, since their principal values run from −2.55 to −0.56 for Te.", "The remaining notes are on the crystal's structure and ground state.", "Another structure of this formula, one built by analogy in space group Pmn2_1, lies 7 meV per atom below the crystal."]}, "run_times": {"this_property": ["r²SCAN+rVV10 finite-difference Γ-point phonons with their ground state (7 atoms, 128 k-points): 1.9 min on 16 vCPUs (Intel Xeon).", "r²SCAN DFPT permittivity and Born charges with their ground state (7 atoms, 128 k-points, 784-point k-mesh for the density and further k-points of its own for the field's response): 88 s on 16 vCPUs (AMD EPYC).", "Together these used 54 vCPU-minutes."]}}